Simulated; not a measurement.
{"material": "Cmcm TiSi₂(010) on Pa-3 FeS₂(100)", "family": "metals on semiconductors and insulators", "design": {"substrate": "FeS2", "film": "TiSi2 Cmcm", "fit": 1}, "method": "One abrupt interface between two stoichiometric slabs in vacuum, at 0 K, with the film strained to the substrate. Indices are on the axes of each space group's standard setting. Each crystal was relaxed beforehand in r²SCAN+rVV10 in VASP. The learned potential PET-MAD ranked its faces and endings, and with D3 chose the arrangement, and but for magnetic metals and some other magnets set the film's thinning and inner displacements and each slab's far face, which DFT holds as they are. r²SCAN+rVV10 in our DFT code (PAW, 480 eV, dipole correction) relaxed up to 6 Å on each side of the interface, and the same atoms of each slab alone, for up to three pairs of endings. The values are those of the pair with the highest work of separation less the cost of its two cuts, which is the potential's less what the bare slabs gain in DFT. Band edges are those of the unstrained bulk crystals in HSE06, plus any spin–orbit shift from r²SCAN in VASP, lined up by the atoms' potentials in each slab's middle, and followed to the interface along any field there.", "check_against_measurements": {"summary": "The barriers were compared with published measurements on 249 pairs, whatever face was measured and with a pair's two barriers related by its measured gap, and were 0.45 eV off for electrons and 0.53 for holes (root mean square), with the largest misses on wide gaps. Their differences between two substrates under one metal beat predicting none, though for electrons only narrowly without the gaps of over 5 eV, but those between two metals on one substrate didn't: they were 0.44 eV off against 0.38, though 70% of those measured at 0.2 eV or more had the right sign. The works were compared with those of 62 pairs, mostly from liquid drops on ceramics or glass and then raised by 28% (the median by which the solid metals' calculated surface energies exceed their liquids' measured surface tensions), and were 0.76 J/m² too high on average, most of all on nitrides, SiC and diamond, and their differences were worse than predicting none (1.04 against 0.54 J/m²). The dipole is unchecked. Where two metals' barriers were calculated to differ by 0.65 eV or more, the measured difference was typically a third of that, so a ranking of metals is the calculation's, and may not hold in real contacts. The 25 electron barriers that were calculated at 0.6 eV or less, with 1.5 eV or more for holes, were 0.5 eV too low on average. About a fifth of the library was added after this comparison: most of its magnets, ordered alloys and semimetals, every crystal of over 24 atoms, and those with Pr, Nd or a noble gas. Eleven electron barriers with those metals, seven of them Cr's, were then 0.77 eV off, or 0.43 without Cr on BN, which was 2.2 eV too low. Three more were stopped unfinished.", "properties": {"electron barrier": {"bar": "missed, with an error in a change of substrate of 0.63 eV, against a bar of 0.40 and 1.31 for predicting no change", "least_change_taken_as_resolved": "0.65 eV"}, "hole barrier": {"bar": "missed, with an error in a change of substrate of 0.80 eV, against a bar of 0.40 and 1.71 for predicting no change", "least_change_taken_as_resolved": "0.8 eV"}}, "failed": {"a barrier's change between two metals on one substrate": "an error of 0.44 eV, against a bar of 0.40 and 0.38 for predicting no change", "work of separation": "an error in a change of 1.04 J/m², against a bar of 0.45 and 0.54 for predicting no change"}}, "known_limit": "Against measurements of liquid metals on crystals with a gap, this method's works of separation did worse than predicting no change. They are those of ideal, clean faces, and can be many times the measured ones, above all on diamond, SiC and nitrides.", "warnings": ["Nothing tests how far the two crystals would react in time, or whether this interface could be grown. Other faces, endings or oxygen contents can give very different values."], "caution": "Some of these results are doubtful; see the notes after them.", "substrate": {"formula": "FeS2", "space_group": "Pa-3", "lattice_lengths_A": [5.389, 5.389, 5.389], "face": "(100)", "cells_in_the_ending": 1, "outer_planes_before_relaxing": "S₂, Fe₂ at 0.6 Å, S₂ at 1.2 Å, S₂ at 2.7 Å", "on_the_relaxed_bare_face": "each element's outermost atom lies at a depth of 0.0 Å for S and 0.7 Å for Fe", "hse06_gap_eV": 2.24, "r2scan_rvv10_gap_without_spin_orbit_coupling_eV": 0.92, "spin_orbit_coupling_included": false, "bare_ionisation_energy_eV": 6.45, "bare_electron_affinity_eV": 4.21}, "film": {"formula": "TiSi2", "space_group": "Cmcm", "lattice_lengths_A": [3.522, 13.501, 3.563], "face": "(010)", "cells_in_the_ending": 1, "outer_planes_before_relaxing": "Ti, Si at 0.6 Å, Si at 2.2 Å, Ti at 2.8 Å", "on_the_relaxed_bare_face": "each element's outermost atom lies at a depth of 0.0 Å for Si and 0.9 Å for Ti", "note": "The lattice lengths are the unstrained crystal's, and the bare levels the strained film's.", "bare_work_function_eV": 4.21}, "fit": "5 cells of TiSi₂(010) on 2 of FeS₂(100), with [10-2] along [011], in 58.1 Å² and 168 atoms; the film is strained by −3.2% and −4.3% in the plane and +2.3% along its normal", "values": {"electron_barrier_eV": 0.43, "hole_barrier_eV": 1.81, "work_of_separation_J_per_m2": 2.21, "shortest_distance_across_A": 2.33, "interface_dipole_eV": -0.42}, "standard_errors": {}, "definitions": {"electron_barrier_eV": "The substrate's conduction edge less the Fermi level.", "hole_barrier_eV": "The Fermi level less the substrate's valence edge.", "work_of_separation_J_per_m2": "The energy to part the interface into two relaxed slabs, with the film still strained.", "shortest_distance_across_A": "The shortest distance between an atom of the substrate and one of the film.", "interface_dipole_eV": "How far joining raises the film's levels against the substrate's, from where a common vacuum level puts them."}, "search": ["the learned potential PET-MAD, with D3's dispersion, relaxed 40 placings of 3 pairs of endings, and has a work of separation of 2.47 J/m² for this one", "FeS₂ ends, before relaxing and in one cell of its face, in S₂, Fe₂ at 0.6 Å, S₂ at 1.2 Å, S₂ at 2.7 Å", "TiSi₂ ends, before relaxing and in one cell of its face, in Ti, Si at 0.6 Å, Si at 2.2 Å, Ti at 2.8 Å"], "other_endings": ["in the same DFT with TiSi₂ ending in Si, Ti at 0.6 Å, Si₂ at 2.6 Å, which ranks 0.38 J/m² behind: electron barrier 0.44 eV, hole barrier 1.80 eV, dipole −0.39 eV and work of separation 1.59 J/m², with a bare work function of 4.25 eV for TiSi₂ and Si–S nearest across (its joined cell's furthest atom, of Si, moved 0.55 Å)", "in the same DFT with TiSi₂ ending in Si₂, Ti at 2.0 Å, Si at 2.6 Å, which ranks 0.74 J/m² behind: electron barrier 0.32 eV, hole barrier 1.92 eV, dipole +0.80 eV and work of separation 1.49 J/m², with a bare work function of 5.33 eV for TiSi₂ and Si–S nearest across (its joined cell's furthest atom, of Si, moved 0.36 Å; less sure, for charge in r²SCAN's own bands)"], "bonding": "shortest distance across 2.33 Å (Ti–S, the film's atom first); contacts within 1.17 times their covalent radii and 0.7 Å of both atoms' shortest: Ti–S 15.5 per nm² at 2.33–2.88 Å, Ti–Fe 8.6 per nm² at 2.60–3.13 Å", "structure": {"cell_A": [[5.389, 5.389, 0.0], [-5.389, 5.389, 0.0], [0.0, 0.0, 50.4]], "symbols": "S S Fe Fe S S S S Fe Fe S S S S Fe Fe S S S S Fe Fe S S S S Fe Fe S S S S Fe Fe S S S S Fe Fe S S S S Fe Fe S S S S Fe Fe S S S S Fe Fe S S S S Fe Fe S S S S Fe Fe S S S S Fe Fe S S S S Fe Fe S S S S Fe Fe S S S S Fe Fe S S S S Fe Fe S S S S Fe Fe S S Si Si Ti Si Si Ti Si Si Ti Si Si Ti Si Si Ti Si Si Ti Si Si Ti Si Si Ti Si Si Ti Si Si Ti Si Si Ti Si Si Ti Si Si Ti Si Si Ti Si Si Ti Si Si Ti Si Si Ti Si Si Ti Si Si Ti Si Si Ti", "substrate_atoms": 108, "positions_from_the_learned_potential_A": [[3.34, 4.75, 7.07], [-0.65, 7.45, 7.07], [-0.05, 0.07, 7.79], [2.74, 2.76, 7.79], [-3.33, 6.05, 8.21], [0.63, 3.36, 8.2], [3.32, 3.32, 9.74], [-0.62, 6.02, 9.74], [-0.01, 2.69, 10.35], [-2.68, 5.38, 10.35], [-3.32, 7.45, 10.96], [0.63, 4.76, 10.97], [3.31, 4.77, 12.41], [-0.62, 7.46, 12.41], [0.0, 0.0, 13.03], [2.69, 2.69, 13.03], [-3.31, 6.01, 13.65], [0.62, 3.31, 13.65], [-2.08, 8.7, 15.1], [-0.62, 6.01, 15.1], [0.0, 2.69, 15.72], [-2.69, 5.39, 15.72], [2.08, 2.08, 16.34], [0.62, 4.77, 16.34], [3.31, 4.77, 17.8], [-0.62, 7.46, 17.8], [0.0, 0.0, 18.42], [2.69, 2.69, 18.42], [-3.31, 6.01, 19.04], [0.62, 3.31, 19.04], [-2.08, 8.7, 20.49], [-0.62, 6.01, 20.49], [0.0, 2.69, 21.11], [-2.69, 5.39, 21.11], [2.08, 2.08, 21.73], [0.62, 4.77, 21.73], [3.31, 4.77, 23.19], [-0.62, 7.46, 23.19], [0.0, 0.0, 23.81], [2.69, 2.69, 23.81], [-3.31, 6.01, 24.43], [0.62, 3.31, 24.43], [3.32, 3.32, 25.87], [-0.62, 6.02, 25.87], [-0.01, 2.69, 26.48], [-2.7, 5.38, 26.49], [2.08, 2.08, 27.09], [0.6, 4.78, 27.11], [3.42, 4.7, 28.59], [-0.67, 7.43, 28.63], [0.01, 10.77, 29.1], [2.71, 2.72, 29.14], [-3.4, 6.16, 29.74], [0.73, 3.44, 29.68], [-2.05, 4.75, 7.07], [-0.65, 2.06, 7.07], [-0.05, 5.45, 7.79], [-2.64, 2.76, 7.79], [2.06, 6.05, 8.21], [0.63, 8.75, 8.2], [-2.07, 3.32, 9.74], [-0.62, 0.63, 9.74], [-0.01, 8.08, 10.35], [2.7, 5.38, 10.35], [2.07, 7.45, 10.96], [0.63, 10.15, 10.97], [-2.08, 4.77, 12.41], [-0.62, 2.08, 12.41], [0.0, 5.39, 13.03], [2.69, 8.08, 13.03], [2.08, 6.01, 13.65], [0.62, 8.7, 13.65], [-2.08, 3.31, 15.1], [4.77, 6.01, 15.1], [0.0, 8.08, 15.72], [2.69, 5.39, 15.72], [2.08, 7.46, 16.34], [0.62, 10.16, 16.34], [-2.08, 4.77, 17.8], [-0.62, 2.08, 17.8], [0.0, 5.39, 18.42], [2.69, 8.08, 18.42], [2.08, 6.01, 19.04], [0.62, 8.7, 19.04], [-2.08, 3.31, 20.49], [4.77, 6.01, 20.49], [0.0, 8.08, 21.11], [2.69, 5.39, 21.11], [2.08, 7.46, 21.73], [0.62, 10.16, 21.73], [-2.08, 4.77, 23.19], [-0.62, 2.08, 23.19], [0.0, 5.39, 23.81], [2.69, 8.08, 23.81], [2.08, 6.01, 24.43], [0.62, 8.7, 24.43], [-2.07, 3.31, 25.87], [4.76, 6.01, 25.87], [0.0, 8.09, 26.5], [2.69, 5.39, 26.52], [2.07, 7.46, 27.11], [-4.76, 4.77, 27.08], [-2.05, 4.72, 28.58], [-0.68, 2.02, 28.55], [-0.06, 5.38, 29.13], [-2.68, 2.71, 29.11], [1.9, 6.17, 29.82], [0.77, 8.85, 29.75], [-0.07, 7.16, 43.33], [-1.14, 5.01, 43.33], [0.47, 5.55, 41.27], [-1.68, 6.62, 40.72], [1.01, 3.93, 39.08], [-1.15, 5.01, 38.41], [0.47, 5.55, 36.44], [-1.68, 6.63, 36.43], [-0.06, 7.16, 34.45], [-1.12, 5.02, 33.84], [0.41, 5.61, 32.12], [-0.59, 3.45, 31.59], [-3.3, 6.09, 43.33], [1.01, 9.32, 43.33], [-2.76, 4.47, 41.27], [-4.92, 5.55, 40.72], [-2.23, 2.85, 39.08], [1.01, 9.32, 38.41], [-2.77, 4.47, 36.44], [-4.92, 5.55, 36.43], [-3.3, 6.09, 34.46], [0.99, 9.32, 33.8], [-2.72, 4.46, 32.25], [1.58, 7.74, 31.67], [4.24, 5.01, 43.33], [-2.22, 8.25, 43.33], [-0.61, 8.78, 41.27], [2.63, 4.47, 40.72], [-0.07, 7.16, 39.08], [-2.22, 8.24, 38.41], [-0.61, 8.78, 36.44], [2.63, 4.47, 36.43], [4.23, 5.01, 34.45], [-2.22, 8.24, 33.84], [-0.65, 8.77, 32.18], [-1.78, 6.65, 31.49], [1.01, 3.93, 43.33], [-0.07, 1.78, 43.33], [1.55, 2.31, 41.27], [-0.61, 3.39, 40.72], [-3.3, 6.09, 39.08], [-0.07, 1.77, 38.41], [1.54, 2.32, 36.44], [-0.61, 3.39, 36.43], [1.02, 3.94, 34.46], [-0.09, 1.77, 33.83], [1.52, 2.35, 32.26], [-4.85, 5.5, 31.66], [-2.22, 2.85, 43.33], [2.09, 6.09, 43.33], [3.7, 6.63, 41.27], [1.55, 7.7, 40.72], [4.24, 5.01, 39.08], [2.09, 6.09, 38.41], [3.7, 6.63, 36.44], [1.55, 7.7, 36.43], [-2.23, 2.86, 34.45], [2.1, 6.08, 33.7], [3.78, 6.63, 32.08], [2.61, 4.49, 31.46]], "relaxed_positions_A": [[3.34, 4.75, 7.07], [-0.65, 7.45, 7.07], [-0.05, 0.07, 7.79], [2.74, 2.76, 7.79], [-3.33, 6.05, 8.21], [0.63, 3.36, 8.2], [3.32, 3.32, 9.74], [-0.62, 6.02, 9.74], [-0.01, 2.69, 10.35], [-2.68, 5.38, 10.35], [-3.32, 7.45, 10.96], [0.63, 4.76, 10.97], [3.31, 4.77, 12.41], [-0.62, 7.46, 12.41], [0.0, 0.0, 13.03], [2.69, 2.69, 13.03], [-3.31, 6.01, 13.65], [0.62, 3.31, 13.65], [-2.08, 8.7, 15.1], [-0.62, 6.01, 15.1], [0.0, 2.69, 15.72], [-2.69, 5.39, 15.72], [2.08, 2.08, 16.34], [0.62, 4.77, 16.34], [3.31, 4.77, 17.8], [-0.62, 7.46, 17.8], [0.0, 0.0, 18.42], [2.69, 2.69, 18.42], [-3.31, 6.01, 19.04], [0.62, 3.31, 19.04], [-2.08, 8.7, 20.49], [-0.62, 6.01, 20.49], [0.0, 2.69, 21.11], [-2.69, 5.39, 21.11], [2.08, 2.08, 21.73], [0.62, 4.77, 21.73], [3.31, 4.77, 23.19], [-0.62, 7.46, 23.19], [0.0, 0.0, 23.81], [2.69, 2.69, 23.81], [-3.31, 6.01, 24.43], [0.62, 3.31, 24.43], [3.31, 3.32, 25.88], [-0.63, 6.01, 25.88], [-0.02, 2.68, 26.48], [-2.7, 5.38, 26.5], [2.07, 2.08, 27.09], [0.6, 4.77, 27.12], [3.4, 4.68, 28.63], [-0.69, 7.41, 28.64], [-0.04, 10.77, 29.16], [2.7, 2.7, 29.15], [-3.4, 6.15, 29.75], [0.67, 3.38, 29.71], [-2.05, 4.75, 7.07], [-0.65, 2.06, 7.07], [-0.05, 5.45, 7.79], [-2.64, 2.76, 7.79], [2.06, 6.05, 8.21], [0.63, 8.75, 8.2], [-2.07, 3.32, 9.74], [-0.62, 0.63, 9.74], [-0.01, 8.08, 10.35], [2.7, 5.38, 10.35], [2.07, 7.45, 10.96], [0.63, 10.15, 10.97], [-2.08, 4.77, 12.41], [-0.62, 2.08, 12.41], [0.0, 5.39, 13.03], [2.69, 8.08, 13.03], [2.08, 6.01, 13.65], [0.62, 8.7, 13.65], [-2.08, 3.31, 15.1], [4.77, 6.01, 15.1], [0.0, 8.08, 15.72], [2.69, 5.39, 15.72], [2.08, 7.46, 16.34], [0.62, 10.16, 16.34], [-2.08, 4.77, 17.8], [-0.62, 2.08, 17.8], [0.0, 5.39, 18.42], [2.69, 8.08, 18.42], [2.08, 6.01, 19.04], [0.62, 8.7, 19.04], [-2.08, 3.31, 20.49], [4.77, 6.01, 20.49], [0.0, 8.08, 21.11], [2.69, 5.39, 21.11], [2.08, 7.46, 21.73], [0.62, 10.16, 21.73], [-2.08, 4.77, 23.19], [-0.62, 2.08, 23.19], [0.0, 5.39, 23.81], [2.69, 8.08, 23.81], [2.08, 6.01, 24.43], [0.62, 8.7, 24.43], [-2.08, 3.31, 25.86], [4.76, 6.0, 25.87], [-0.01, 8.07, 26.51], [2.68, 5.39, 26.53], [2.05, 7.46, 27.12], [-4.76, 4.76, 27.1], [-2.07, 4.72, 28.57], [-0.68, 2.02, 28.54], [-0.1, 5.36, 29.19], [-2.7, 2.72, 29.12], [1.83, 6.2, 29.87], [0.76, 8.84, 29.78], [-0.02, 7.17, 43.46], [-1.09, 5.02, 43.46], [0.52, 5.56, 41.39], [-1.63, 6.63, 40.84], [1.06, 3.94, 39.2], [-1.1, 5.02, 38.54], [0.52, 5.56, 36.53], [-1.63, 6.63, 36.52], [-0.0, 7.17, 34.52], [-1.05, 5.04, 33.83], [0.48, 5.61, 32.1], [-0.53, 3.46, 31.71], [-3.25, 6.1, 43.46], [1.06, 9.33, 43.46], [-2.71, 4.48, 41.39], [-4.87, 5.56, 40.84], [-2.17, 2.86, 39.2], [1.06, 9.33, 38.54], [-2.72, 4.48, 36.52], [-4.87, 5.56, 36.52], [-3.26, 6.1, 34.51], [1.04, 9.33, 33.84], [-2.67, 4.47, 32.28], [1.6, 7.75, 31.74], [4.29, 5.02, 43.46], [-2.17, 8.26, 43.46], [-0.56, 8.79, 41.39], [2.68, 4.48, 40.84], [-0.02, 7.17, 39.2], [-2.17, 8.25, 38.54], [-0.56, 8.79, 36.53], [2.68, 4.48, 36.53], [4.28, 5.02, 34.53], [-2.16, 8.24, 33.88], [-0.61, 8.77, 32.25], [-1.71, 6.65, 31.54], [1.06, 3.94, 43.46], [-0.02, 1.79, 43.46], [1.6, 2.32, 41.39], [-0.56, 3.4, 40.84], [-3.25, 6.1, 39.2], [-0.02, 1.78, 38.54], [1.6, 2.32, 36.53], [-0.56, 3.4, 36.52], [1.07, 3.94, 34.54], [-0.05, 1.79, 33.82], [1.61, 2.39, 32.3], [-4.8, 5.53, 31.68], [-2.17, 2.86, 43.46], [2.14, 6.1, 43.46], [3.75, 6.64, 41.39], [1.6, 7.71, 40.84], [4.29, 5.02, 39.2], [2.14, 6.1, 38.54], [3.75, 6.63, 36.52], [1.6, 7.71, 36.52], [-2.19, 2.87, 34.5], [2.15, 6.07, 33.71], [3.82, 6.64, 32.08], [2.71, 4.49, 31.41]], "largest_force_eV_per_A": 0.035}, "notes_on_the_results": {"warnings": ["Alone, the slab of TiSi₂ has rearranged, moving an atom of Si by 1.5 Å. Its bare levels are that slab's, and the work is measured against it."]}, "run_times": ["structure search with the learned potential PET-MAD and D3 (168 atoms): 531 s on 16 vCPUs (AMD EPYC).", "r²SCAN+rVV10 potentials and edges of a bulk crystal in our DFT code (12 atoms): 13 s on 16 vCPUs (AMD EPYC).", "HSE06 band edges of a bulk crystal in our DFT code (12 atoms): 9 s on 16 vCPUs (AMD EPYC).", "r²SCAN+rVV10 relaxation of a slab in our DFT code, 7 runs (60 to 168 atoms): 47 to 592 s each on 16 vCPUs (Intel Xeon).", "r²SCAN+rVV10 single point of a slab in our DFT code, 7 runs (60 to 168 atoms): 34 to 862 s each on 16 vCPUs (Intel Xeon)."]}